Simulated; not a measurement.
{"film": "amorphous In–Ga–Zn oxide (In:Ga:Zn = 2:2:1)", "defect": "one F in place of an O", "series": "F atoms in place of O in amorphous In–Ga–Zn oxide (In:Ga:Zn = 2:2:1), from site to site", "method": "Plane-wave PAW DFT in our DFT code, at the one k-point (¼, ¼, ¼) and at the film's own fixed lattice. r²SCAN found the structures, with the middle of a smooth cutoff at 330 eV in the searches and then at 540 eV. HSE06, DD-PBE0 and HISS are single points at those structures, at 510 eV. DD-PBE0 has 1/ε∞ = 0.278 of exact exchange, by the film's calculated ε∞, and HISS is a double range-separated hybrid. An even number of electrons was relaxed without spin, and then tested for a lower magnetic state in r²SCAN, but not in the hybrids. \"HSE06, relaxed\" is no single point, but has each structure converged again in HSE06. At each charge DFT relaxed starting structures about the site. Where a first round of those gave a form of the wanted sort, with an even number of electrons, a learned potential proposed more. The lowest form of that sort was taken, which needn't be the lowest in the cell. Where hops were searched, it then settled, step by step, into any lower minimum that it reaches with its charge kept, either over less than 0.2 eV or, if that minimum is no hop away, by a way no higher than its lowest hop. The film wasn't annealed about it. At +1 it's the ion F⁻ at the chosen O's site, or within 2.5 Å of it. At −1, r²SCAN searched for a form that traps two further electrons on metals, of which one lies within 4.2 Å of that site or of the ion. Where there is none, or the level (+1/−1) lies over the conduction edge, it's a shallow donor as far as this search shows, and any such trap is at most metastable. Its starts had the ion at or beside its site, so that form and level are for an ion that has had no time to diffuse away. Parting into a neutral vacancy and a distant ion is often lower, and is estimated apart, where both were calculated. That adds the vacancy's formation energy to that of the added ion that is its cell's lowest in r²SCAN, with no interaction or barrier. Charge 0 wasn't searched, since all three traps of one electron that we tested gave it to the band in a larger cell. A hop moves the defect by over 1.5 Å, or changes which anions are bonded to each other. It keeps its charge all the way, and in r²SCAN has a barrier back of at least 0.15 eV. Ways on which the charge leaves for a band weren't aimed at, and don't count. A move of under 2.5 Å counts only if the ion both loses a metal and gains one. Changing places with an O was hardly searched. A hop may only cross the void that it's in, and leaving that can take several times as much, so the lowest doesn't show how mobile it is. Its hops were aimed at places between the film's atoms. Most leave its own site vacant, though an O may move in. Those by way of a second vacancy, which may be far lower, weren't searched. A hop's barrier is r²SCAN's highest saddle over the start, with no zero-point energy or correction for images. Where it has several, those within 0.1 eV of that one were tested too, and some lower ones, as where its prefactor is large. Its rate adds the waiting time over any of them that lengthens the wait by a quarter or more in some method. An untested one may still be the slowest. A rate is along that one way, and counts no time in any minimum but the start. A hop's end may fall further. A single hop may be undone, so these aren't the activation energies of diffusion. Climbing-image nudged elastic bands (NEBs) ran towards the likeliest neighbouring minima. A saddle was sought at each hump, and any that converged was relaxed down both sides, until saddles, or NEBs with no hump, joined the two ends, or a few rounds had run. The lowest hops found are given, with each sort of end in turn. Rates are from harmonic transition-state theory with quantum modes and no thermal expansion, times Skodje and Truhlar's tunnelling factor for a parabolic barrier. A prefactor is one saddle's rate divided by exp(−barrier/kT), so it includes the zero-point energy, which the barrier leaves out. Every method's rate has r²SCAN's prefactor, in which any other mode within 15 cm⁻¹ of zero counts as 15. The modes are the whole cell's, at the lower cutoff. Structures and charges are r²SCAN's. A way that was still unjoined after a few rounds of NEBs was dropped, unless those put it under every joined hop, in which case more were run. In, Ga and Zn count as bonded to O, F or N within 2.65, 2.35 and 2.5 Å, and to Cl within 0.35 more. Two anions are bonded within 2.1 Å, or 2.3 with Cl. A metal's count of O leaves out an added O₂. Its bond to O is broken or made if it passes that length by 0.15 Å on both sides.", "film's_making": "The film is modelled by 8 cubic, periodic and stoichiometric cells of 168 atoms, with no surface and no hydrogen of their own. A learned potential cooled each from a melt, at 10 K/ps from 1,900 to 700 K, at no pressure. r²SCAN relaxed the cells to zero pressure, though a cube keeps a shear stress of about 1 GPa, and aged them: it put a vacancy (neutral, and +2) or a proton at each O, or a hydride beside each metal atom, relaxed, undid that and relaxed again, and kept any form that was over 0.04 eV lower with no O–O or metal–metal bond. A wider search can still find lower ones. A sputtered or ALD film isn't made so, and its structure may differ.", "known_errors": "At 14 sites of seven such defects in two compositions, r²SCAN's search was repeated with about twice the starts and paths. Two, of F and Cl in an O's place, found lower starts and hadn't ended. Of the others' 14 lowest barriers, eight stayed within 0.05 eV, and six fell, by 3 to 23%, so a lower hop is often missed. Converged again in cells four times as large, in r²SCAN at the lower cutoff, 13 barriers moved by 0.06 eV (root mean square; 4% of their mean), and one of them by about 20%. Another, which moves 26 atoms, didn't converge there. At the same structures, 94 r²SCAN barriers, none of them O₂'s, differed in VASP by 0.05 eV (root mean square; 4% of their mean), and the oxide ion's by 9%. Against the RPA at the same structures, 131 barriers of F, Cl, N₂ and the oxide ion differed by 8% in r²SCAN, 4% in HSE06, 5% in DD-PBE0 and 14% in HISS (root mean squares, over their mean of 1.3 eV). These defects' prefactors weren't tested, and nor was the harmonic approximation.", "lab_check": "We know of no measured barrier or rate that is surely this defect's, so these values are unchecked.", "cell": {"atoms": "In28 Ga28 Zn14 O98", "side_Å": 13.07, "film's_density_g/cm³": 5.88}, "site": "cell 4, site 126 (In2Ga), an O that was chosen at random, apart from its cell's others", "charges": [{"charge": "+1", "start": {"it_is": "a fluoride ion", "its_anions": [{"atom": "F", "its_metals_(and_how_many_O_each_has)": "Ga at 1.94 Å (4 O), In at 2.17 Å (3 O)", "Bader_charge_e": -0.79}]}, "search": "18 relaxations at neighbouring places, 16 NEBs and 17 saddles, some of which may be the same", "hops": [{"hop": "F moves to another place", "its_move_Å": 4.69, "its_metals": {"kept": "none", "lost": "InGa", "gained": "InGa"}, "from_its_site_at_the_start_and_the_end_Å": [0.2, 4.6], "an_O_ends_within_1_Å_of_where_it_was": false, "saddles_on_the_way": 3, "film's_change": {"furthest_move": "F by 4.69 Å", "move_over_0.5_Å": "1 F, 2 O, 1 In and 2 Zn", "bonds_broken": "1 In–O, 1 Ga–O and 2 Zn–O", "bonds_made": "2 In–O and 1 Zn–O"}, "saddle": {"its_unstable_mode_moves_most": "F", "its_anions": [{"atom": "F", "its_metals_(and_how_many_O_each_has)": "In at 2.14 Å (5 O)", "Bader_charge_e": -0.79}], "atoms_within_3.5_Å_of_the_moving_F_xyz": "F 0.00 0.00 0.00; In -0.73 -0.62 1.92; Ga 0.28 -2.45 -0.12; O -1.39 -2.04 0.49; O 0.93 0.84 2.35; O 1.24 -1.87 1.44; Ga 2.24 -0.29 1.70; O 1.28 -2.37 -1.60; O 3.24 -0.24 0.19; O 0.01 3.35 0.33", "imaginary_wavenumber_cm⁻¹": 90}, "end": {"it_is": "a fluoride ion", "its_anions": [{"atom": "F", "its_metals_(and_how_many_O_each_has)": "Ga at 1.96 Å (4 O), In at 2.19 Å (5 O)", "Bader_charge_e": -0.78}]}, "end_over_the_start_eV": {"r²SCAN": 0.69, "HSE06": 0.82, "DD-PBE0": 0.86, "HISS": 1.01, "HSE06, relaxed": 0.83}, "barrier_eV": {"r²SCAN": 1.41, "HSE06": 1.47, "DD-PBE0": 1.52, "HISS": 1.66, "HSE06, relaxed": 1.48}, "barrier's_range_across_methods": {"eV": 0.25, "percent_of_their_mean": 17}, "zero-point_change_eV": -0.06, "rates": {"100 °C": {"prefactor_THz": 110.0, "log10_of_the_rate_per_second": {"r²SCAN": -4.9, "HSE06": -5.8, "DD-PBE0": -6.4, "HISS": -8.3, "HSE06, relaxed": -6.0}, "range_in_decades": 3.4}, "250 °C": {"prefactor_THz": 88.0, "log10_of_the_rate_per_second": {"r²SCAN": 0.4, "HSE06": -0.2, "DD-PBE0": -0.7, "HISS": -2.0, "HSE06, relaxed": -0.3}, "range_in_decades": 2.4}, "400 °C": {"prefactor_THz": 80.0, "log10_of_the_rate_per_second": {"r²SCAN": 3.4, "HSE06": 2.9, "DD-PBE0": 2.6, "HISS": 1.5, "HSE06, relaxed": 2.8}, "range_in_decades": 1.9}}}], "barriers_of_the_other_hops_that_were_found,_in_r²SCAN_at_the_lower_cutoff_eV": [1.64, 2.24]}], "note_on_the_runs": "A run of rough relaxations has up to four, with the time of all and the steps of the longest.", "run_times": ["rough r²SCAN relaxations of a search, in our DFT code, 5 runs (168 atoms): 689 to 1,362 s each on 4 vCPUs (AMD EPYC, Intel Xeon).", "rough r²SCAN bands, with their saddles and descents, in our DFT code, 16 runs (168 atoms): 180 to 12,071 s each on 4 vCPUs (AMD EPYC, Intel Xeon).", "r²SCAN saddle search and single point, in our DFT code (168 atoms): 517 s on 8 vCPUs (Intel Xeon).", "single points in HSE06, DD-PBE0, HISS, with the search for lower states, in our DFT code, 2 runs (168 atoms): 40 to 55 s each on one H100.", "HSE06 saddle search and single point, in our DFT code (168 atoms): 48 s on one H100.", "r²SCAN relaxation and single point, in our DFT code (168 atoms): 455 s on 8 vCPUs (Intel Xeon).", "HSE06 relaxation and single point, in our DFT code (168 atoms): 40 s on one H100.", "the whole cell's rough r²SCAN force constants, by finite differences, in our DFT code, 2 runs (168 atoms): 223 to 237 s each on one H100."]}